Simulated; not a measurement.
{"formula": "La3BiO3", "space_group": "C2/m", "property": "Seebeck coefficient against doping and temperature", "of": {"carriers": "electrons"}, "method": {"name": "Boltzmann equation at a constant relaxation time, on r²SCAN's bands with spin–orbit coupling", "program": "The DFT code and BoltzTraP2 26.3.1", "known_error": "In our tests on 18 doped crystals with gaps under 1 eV in r²SCAN, it missed 76 measured coefficients by 24 μV/K in the median, and nine in ten by under 100. Our checks add no k-points between the lines that a note describes, so a value can occasionally be off by several times what they show, above all where many bands cross near an edge, as in a supercell."}, "notes": ["The undoped values hang on the gap, and the coefficient above all on the assumption that electrons and holes have the same relaxation time. At 300 K they hold only for a perfect crystal, since a real one's defects can outnumber so few carriers.", "Each mass is that of one parabolic band with as many electrons and the same conductivity or Seebeck coefficient. Those are of the electrons alone, and count the undoped crystal's own among them.", "The values without an axis are for grains of all orientations side by side. In so low a symmetry the axes are the conductivity's principal ones, which are found anew at each doping and temperature.", "While one sign of carrier conducts, the coefficient depends on how the relaxation time changes with energy, and not on its length. The second set of values has scattering in proportion to the density of states, which in doped crystals missed measurements by more, nearly always falling short, and sometimes had the wrong sign.", "Doping only moves the Fermi level in the static crystal's bands, which is crude at 10²¹ per cm³. Phonon drag and polarons are left out, and whether the crystal can be so doped or so heated isn't calculated.", "The remaining notes are on the crystal's structure and ground state.", "With spin–orbit coupling a gap in r²SCAN is usually too narrow, so it needn't be nearer the real one than the gap without."], "caution": "Some of these results are doubtful; see the notes after them.", "values": {"net_doping_per_cm3": [1e+18, 1e+19, 1e+20, 1e+21], "seebeck_coefficient_microvolt_per_K": {"300 K": [-614, -417, -233, -93], "600 K": [-311, -528, -339, -161], "900 K": [350, 86, -368, -200]}, "seebeck_coefficient_with_scattering_by_density_of_states_microvolt_per_K": {"300 K": [-518, -321, -136, -24], "600 K": [202, -419, -248, -84], "900 K": [438, 390, -230, -139]}, "seebeck_coefficient_by_axis_microvolt_per_K": {"best conducting": {"300 K": [-593, -396, -211, -78], "600 K": [260, -517, -323, -152], "900 K": [484, 421, -382, -197]}, "second": {"300 K": [-633, -436, -251, -99], "600 K": [-671, -543, -348, -164], "900 K": [-369, -490, -392, -199]}, "third": {"300 K": [-651, -455, -269, -110], "600 K": [-702, -526, -360, -172], "900 K": [-435, -515, -305, -206]}}, "conductivity_over_relaxation_time_1e18_per_ohm_m_s": {"300 K": [0.021, 0.2, 1.9, 13], "600 K": [0.018, 0.12, 1.2, 9.7], "900 K": [0.35, 0.25, 0.9, 7.8]}, "conductivity_over_relaxation_time_by_axis_1e18_per_ohm_m_s": {"best conducting": {"300 K": [0.034, 0.33, 3.0, 16], "600 K": [0.021, 0.17, 1.6, 12], "900 K": [0.89, 0.49, 1.1, 9.9]}, "second": {"300 K": [0.019, 0.19, 1.8, 14], "600 K": [0.019, 0.13, 1.2, 10], "900 K": [0.092, 0.15, 0.93, 8.3]}, "third": {"300 K": [0.0094, 0.094, 0.93, 8.2], "600 K": [0.014, 0.074, 0.72, 6.4], "900 K": [0.069, 0.12, 0.62, 5.2]}}, "undoped_seebeck_coefficient_microvolt_per_K": {"300 K": 710, "600 K": 475, "900 K": 367}, "undoped_seebeck_coefficient_with_scattering_by_density_of_states_microvolt_per_K": {"300 K": 1039, "600 K": 587, "900 K": 437}, "undoped_seebeck_coefficient_by_axis_microvolt_per_K": {"best conducting": {"300 K": 1178, "600 K": 667, "900 K": 484}, "second": {"300 K": -632, "600 K": -384, "900 K": -340}, "third": {"300 K": -761, "600 K": -500, "900 K": -413}}, "undoped_conductivity_over_relaxation_time_1e18_per_ohm_m_s": {"300 K": 9.2e-06, "600 K": 0.022, "900 K": 0.37}, "undoped_conductivity_over_relaxation_time_by_axis_1e18_per_ohm_m_s": {"best conducting": {"300 K": 2.1e-05, "600 K": 0.054, "900 K": 0.97}, "second": {"300 K": 4.5e-06, "600 K": 0.0068, "900 K": 0.088}, "third": {"300 K": 2.4e-06, "600 K": 0.0047, "900 K": 0.065}}, "undoped_carriers_of_each_sign_per_cm3": {"300 K": 96000000000000.0, "600 K": 2.8e+17, "900 K": 5.5e+18}, "fermi_level_above_the_conduction_band_bottom_eV": {"300 K": [-0.12, -0.06, 0.01, 0.1], "600 K": [-0.31, -0.2, -0.07, 0.06], "900 K": [-0.4, -0.34, -0.18, 0.01]}, "conductivity_mass_in_electron_masses": {"300 K": [1.4, 1.4, 1.5, 2.2], "600 K": [2.3, 2.3, 2.4, 2.9], "900 K": [3.2, 3.2, 3.2, 3.6]}, "seebeck_mass_in_electron_masses": {"300 K": [2.5, 2.6, 2.7, 3.3], "600 K": [3.2, 3.2, 3.2, 3.4], "900 K": [3.2, 3.2, 3.2, 3.2]}, "highest_power_factor_over_relaxation_time_1e10_W_per_m_K2_s": {"300 K": 13, "600 K": 25, "900 K": 31}, "doping_at_that_power_factor_per_cm3": {"300 K": 4e+20, "600 K": 9e+20, "900 K": 1e+21}, "seebeck_coefficient_at_that_power_factor_microvolt_per_K": {"300 K": -144, "600 K": -169, "900 K": -200}, "gap_of_these_bands_eV": 0.68}, "structure": {"cell": {"a": 13.943, "b": 4.163, "c": 12.409, "beta": 118.79}, "sites": [["La", "4i", 0.1207, 0, 0.4427], ["La", "4i", 0.1285, 0, 0.9021], ["La", "4i", 0.3492, 0, 0.7954], ["Bi", "4i", 0.3768, 0, 0.3171], ["O", "4i", 0.0631, 0, 0.2009], ["O", "4i", 0.3105, 0, 0.5898], ["O", "4i", 0.341, 0, 0.9888]], "relaxed_in": "r²SCAN", "starting_structure": "a guess, made by putting other elements into another crystal's structure, and relaxing or resizing it with learned potentials"}, "ground_state": {"method": "r²SCAN", "program": "dft", "energy_above_hull_meV_per_atom": 0, "magnetic_order": "none"}, "notes_on_the_results": {"notes": ["The undoped crystal's own electrons and holes change the coefficient by 10 μV/K or more up to 10¹⁸ per cm³ at 600 K and up to 10²⁰ at 900 K, and the second set's often at heavier doping and lower temperature too. Those values, of which some even have their sign reversed, hang on the gap, and on giving electrons and holes the same relaxation time. r²SCAN usually makes a gap too narrow.", "The bands have a gap of 0.68 eV, against a gap of 0.83 eV without spin–orbit coupling. r²SCAN puts empty f bands too low and filled ones too high, so these results would be unreliable if the narrow f bands of La lay near a band edge, which this calculation doesn't tell.", "Within 0.3 eV of their bottom, the conduction bands have minima at a point near k = (0.99, 0.22, 0) (2 valleys), at a point near k = (1, 0.35, −0.5) (2 valleys, 0.05 eV higher), at the zone-boundary point k = (1, 0, 0) (one valley, 0.13 eV higher) and at a point near k = (1, 0.27, 0) (2 valleys, 0.14 eV higher). Here k is in the reciprocal axes of the conventional cell. Valleys with a barrier of under 15 meV between them count as one. Where two bands cross, the interpolation can make the crossing look like a valley.", "The sums count the calculated bands' states within 1.2 eV of the band edges, with BoltzTraP2's limit on the Fermi function's argument (fd._FD_XMAX) set to 60. For the second set, our script finds the mean squared velocity at each energy in bins of 0.005 meV, on up to eight randomly shifted k-meshes.", "BoltzTraP2 interpolated the bands from 1,252 k-points that symmetry leaves distinct, and misses further points near the edges by about 1 meV. The crystal's lattice planes lie up to 10.9 Å apart, so each k-point near a band edge was put on a line of 12 across the zone, at right angles to those planes. As a check, the sums were repeated with lines of half as many, and with a Fourier series that is smoother from one line to the next, each time with other random shifts. That changes the given tables of Seebeck coefficients and conductivities by 4% or less, with a coefficient's size taken as at least 86 μV/K and at most 500.", "The highest power factor is sought among the dopings of 10¹⁷ to 10²¹ per cm³ that give the coefficient the carriers' own sign, and leave the Fermi level within 0.5 eV of the gap. At 900 K it is still rising at one of those limits.", "The remaining notes are on the crystal's structure and ground state.", "At its size, the gap in r²SCAN is typically 20 to 40% too narrow, by our tests, and can be under half the real one."]}, "run_times": {"this_property": ["r²SCAN+SOC single point with band energies, 8 runs (14 atoms, 81 k-points): from 28 s (bands at 40 k-points) to 4.5 min (bands at 192 k-points) on 16 vCPUs, summing to 17 min.", "BoltzTraP2, band interpolation and Boltzmann transport, 3 runs (14 atoms, 15 bands): from 50 s to 96 s (both of those: 1,252 irreducible k-points) on 4 vCPUs (AMD EPYC), summing to 4.0 min.", "BoltzTraP2, band interpolation and search for valleys (14 atoms, 15 bands, 683 irreducible k-points): 15 s on 4 vCPUs (AMD EPYC).", "Together these used 4.9 vCPU-hours."]}}